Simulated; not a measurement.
{"formula": "ZrMn4Ge6", "space_group": "Fmm2", "property": "magnetic ground state among collinear orders", "method": {"name": "r²SCAN", "program": "dft", "known_error": "On metals of V to Ni other than oxides and halides in our tests, it told rightly whether a magnet has a net moment or is an antiferromagnet in 82 of 96, made strong magnets' net moments 14% too large on average, and gave moments to 13 of 22 that have no magnetic order. Its competing phases and elements may have used any of our builds. Put on one zero, their energies agreed within 0.13 meV per atom in nine of ten, but about one magnetic run in fifty ended in another state."}, "notes": ["The moments are spins alone, and a site's is that within a sphere whose radius is about 0.4 of its atom's shortest bond.", "A label such as Mn2 counts that element's sites, in the structure's order.", "Plain r²SCAN's moments in the antiferromagnetic metals that we tested were about right where the measured ones are large, but 1 to 2 μB too high where those are about 2 μB or less. Plain r²SCAN also gives moments, small or large, to many metals that have no magnetic order."], "caution": "Some of these results are doubtful; see the notes after them.", "values": {"magnetic_order": "antiferromagnetic", "kind_of_order_is_decided_in_this_method": true, "net_moment_μB_per_formula_unit": 0.0, "site_moments_μB": {"Zr": [0.09, -0.09], "Mn2": [2.3, -2.3], "Mn1": [2.1, -2.1], "Ge3": [0.09, -0.09]}, "list_of_orders": [{"order": "the ground state's order (spins opposed in none of the Mn–Mn pairs at 2.48 Å, none at 3.04 Å, all at 4.34 Å and half at 4.54 Å)", "energy_meV_per_magnetic_atom": -50}, {"order": "spins opposed in none of the Mn–Mn pairs at 2.48 Å, none at 3.04 Å, none at 4.34 Å and all at 4.54 Å", "energy_meV_per_magnetic_atom": -10.1}, {"order": "parallel spins", "energy_meV_per_magnetic_atom": 0}, {"order": "spins opposed in half of the Mn–Mn pairs at 2.48 Å, all at 3.04 Å, half at 4.34 Å and half at 4.54 Å", "energy_meV_per_magnetic_atom": 10.2}, {"order": "spins opposed in all of the Mn–Mn pairs at 2.48 Å, none at 3.04 Å, all at 4.34 Å and all at 4.54 Å", "energy_meV_per_magnetic_atom": 83}]}, "structure": {"cell": {"a": 8.876, "b": 8.989, "c": 8.814}, "sites": [["Zr", "4a", 0, 0, 0], ["Mn", "8c", 0, 0.1696, 0.4593], ["Mn", "8d", 0.167, 0, 0.6087], ["Ge", "8b", 0.25, 0.25, 0.0225], ["Ge", "8c", 0, 0.1921, 0.7337], ["Ge", "8d", 0.1728, 0, 0.3177]], "relaxed_in": "r²SCAN", "starting_structure": "a guess, made by putting other elements into a known structure and scaling its cell"}, "ground_state": {"method": "r²SCAN", "program": "dft", "energy_above_hull_meV_per_atom": 248}, "notes_on_the_results": {"notes": ["By their coarse meshes of k-points, the list's energies can be several meV off.", "The crystal's relaxation began in space group I-42m with 11 atoms in the primitive cell, and didn't keep that symmetry.", "Spins are parallel out to 3.05 Å, and opposed in all of the Mn1–Mn2 pairs at 4.39 Å and in half at 4.54 Å. The spins form (101) layers 1.1 to 2.0 Å apart, two up and two down. In the usual tetragonal axes of the undistorted crystal, they are (112) layers.", "This is the lowest state found from 17 collinear starts. The list's distances and energies, per Mn, are from rougher runs with fewer k-points, on the structure relaxed from parallel spins. With the two compared states relaxed and with the full k-points, this state lies 69 meV per Mn below parallel spins. The list leaves out further states, from +12.0 up."]}}